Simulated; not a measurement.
{"formula": "BaSc2(P2O7)2", "space_group": "P-1", "property": "effective masses", "method": {"name": "r²SCAN without spin–orbit coupling or phonons, as the bare bands' conductivity masses, averaged over each edge's carriers at 300 K", "program": "The DFT code and BoltzTraP2 26.3.1"}, "notes": ["A carrier's mass is the harmonic mean over directions.", "The distance to the next band is the least at one k-point, among the states within 0.1 eV of the edge.", "Coordinates of k are in the reciprocal axes of the conventional cell.", "The remaining notes are on the crystal's structure and ground state.", "The gap in r²SCAN is typically 20 to 30% too narrow, by our tests."], "caution": "Some of these results are doubtful; see the notes after them.", "structure": {"cell": {"a": 6.342, "b": 6.43, "c": 8.033, "alpha": 95.86, "beta": 100.59, "gamma": 107.18}, "sites": [["Ba", "1a", 0, 0, 0], ["Sc", "2i", 0.3784, 0.696, 0.228], ["P", "2i", 0.1865, 0.4704, 0.81], ["P", "2i", 0.4735, 0.2475, 0.3323], ["O", "2i", 0.0573, 0.6689, 0.2636], ["O", "2i", 0.2163, 0.6459, 0.9626], ["O", "2i", 0.2729, 0.5994, 0.6624], ["O", "2i", 0.3096, 0.3568, 0.2438], ["O", "2i", 0.3259, 0.3168, 0.8509], ["O", "2i", 0.4288, 0.0275, 0.2185], ["O", "2i", 0.4663, 0.2313, 0.5162]], "relaxed_in": "r²SCAN", "starting_structure": "a guess, made by putting other elements into another crystal's structure, and relaxing or resizing it with learned potentials"}, "values": {"electron_mass_mₑ": 10, "electron_masses_by_direction_mₑ": {"along b": 5.7, "at 7° from c": 12, "at 2° from the normal to the bc plane": 26}, "electron_density_of_states_mass_mₑ": 11, "effective_density_of_conduction_states_at_300_K_per_cm3": 8.9e+20, "conduction_bottom_at": "near k = (0.24, −0.56, 0.21)", "distance_to_the_next_conduction_band_eV": 0.0, "hole_mass_mₑ": 7.8, "hole_masses_by_direction_mₑ": {"at 42° from b": 4.9, "at 35° from c": 10, "at 33° from the normal to the ac plane": 12}, "hole_density_of_states_mass_mₑ": 9.9, "effective_density_of_valence_states_at_300_K_per_cm3": 7.8e+20, "valence_top_at": "near k = (−0.12, 0.1, 0.36)", "distance_to_the_next_valence_band_eV": 0.0}, "ground_state": {"method": "r²SCAN", "program": "dft", "energy_above_hull_meV_per_atom": 0, "magnetic_order": "none"}, "notes_on_the_results": {"on_the_method": {"known_error": "We have no test on bands as narrow as its electrons' and holes', whose masses depend strongly on the functional, and whose real carriers often hop as small polarons."}}, "run_times": {"this_property": ["r²SCAN single point with band energies, 5 runs (21 atoms, 36 k-points): from 8 s (bands at 81 k-points) to 40 s (bands at 320 k-points) on 16 vCPUs (AMD EPYC), summing to 1.9 min.", "r²SCAN single point with band energies (21 atoms, 36 k-points, bands at 2 k-points): 12 s on 4 vCPUs (AMD EPYC).", "BoltzTraP2, band interpolation and Boltzmann transport (21 atoms, 11 bands, 452 irreducible k-points): 9 s on 4 vCPUs (AMD EPYC).", "Together these used 32 vCPU-minutes."]}}